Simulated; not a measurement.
{"property": "local vibrational modes of a defect", "host": "4H-SiC", "formula": "SiC", "defect": "O on a site of C paired with P on a site of Si", "symbol": "O_C–P_Si", "charge": "+1", "space_group_of_the_host": "P6_3mc", "series": ["Local modes of O on a site of C paired with another defect, in 4H-SiC", "Local modes of O_C–P_Si in 4H-SiC, by charge", "Local modes of O_C–P_Si(+1) across hosts"], "method": "Every value is calculated by DFT, and not measured, in the plane-wave PAW program VASP 6.6.1, and is in the meta-GGA r²SCAN unless it's under another method's name. The cell has 96 sites, on the lattice of r²SCAN in our DFT code, with one mean-value k-point, a cutoff of 500 eV and the PAW files C_GW_new, O_GW_new, P_GW and Si. Its charge has a uniform background, and its forces no correction for that. Each run began with a rough one in PBEsol, from neutral atoms, whose mismatch in charge can set off a BRMIX warning there. The form and spin that it starts from were the lowest at this charge in HSE06, in a search of many sites, shapes and spins in our DFT code, on an earlier build, in which this charge is stable for some Fermi levels. That leaves out states whose carrier spreads into the host's bands. Such a search misses a lower form in about 4% of cases. r²SCAN relaxed that start, and moved each light atom (O#1 and P#2) by ±0.02 Å along three axes. The other force constants began as the perfect supercell's in r²SCAN, with guessed springs for new bonds. Those that a local mode needs were then calculated, by further moves along it, until at least 95% of it lay along calculated moves. That analysis is by our own code. To compare methods, the screened hybrid HSE06 and the GGAs PBEsol and RPBE were each set to relax the defect in that cell, and to move one light atom there along its stiffest axis. All keep that one lattice. Each method's own would change its values. There is no dispersion term, spin–orbit coupling, temperature or zero-point expansion of the lattice.", "lab_check": "For modes of heavier atoms, r²SCAN passed a check against 45 measured lines in semiconductors, with none in an oxide. It found no mode for one. Its harmonic values of the rest were 2.0% off on average and 9% at worst, and its changes between defects in one host were 8% off, with the right sign in 269 of the 270 that were over 3%. HSE06 was about 2% off, and PBEsol and RPBE 3 to 4% too low. Over both H and heavier atoms, 45 isotope shifts were 4.6% off. Most of the measured lines were read in abstracts, reviews and tables, and no mode in a gap of the host's bands was among them.", "known_error": "In 95 defects in oxides, nitrides and other crystals with wide gaps, a cell of about twice this size changed local modes by 0.5% on average and 2.6% at most, but for one that relaxed otherwise. A 2×2×2 k-mesh changed those of about 120 defects by 0.2% on average and 3% at most. Harder PAW files at 950 eV changed 115 defects' modes by 0.5% on average and 7% at most. Moving every atom changed three defects' by at most 0.2%. A mode near a band's edge can count as local in one cell and not in another, and one can be missed if it's weakly localised, above all in a gap, or if it lies mostly on a displaced neighbour. Under 1,000 cm⁻¹ HSE06's values, which come from its forces, are now and then rough. ", "definitions": "A local mode here lies outside the perfect crystal's phonon bands (over 1% above their top, or in a gap and 2.5% clear of them), and has at least 30% of its kinetic energy on the light atoms and their neighbours. The defect's other atoms may have modes of their own, which are given apart, and only where they were calculated and lie over 2% above the bands. The point group is that of the atoms within about 3 Å of the defect, to 0.05 Å. Modes that it makes degenerate are given as one, at their mean, since the cell's shape and its k-points can split them, and can lower the point group too. Wavenumbers are harmonic unless they're called anharmonic, and are for each element's commonest isotope. Whether a mode shows in infrared absorption or Raman scattering isn't calculated. A light atom's force constants and own wavenumbers are with every other atom held, along its three principal axes, and aren't lines of a spectrum. Its quartiles are those of the wavenumbers among which its kinetic energy along that axis is shared once all atoms move. Inside the host's bands these are rough, since they rest mostly on the perfect crystal's force constants, and are no sharp lines. A small v is a vacancy.", "structure_in_r²SCAN": {"shape": "One O lies 0.66 Å from a 4-fold site of C, with 3 Si at 1.78 to 1.82 Å. One P lies on a 4-fold site of Si, with 3 C at 1.84 to 1.85 Å. Those two atoms are 2.67 Å apart.", "point_group": "Cs", "atoms_Å": {"O#1": "0.000 0.000 0.000", "P#2": "2.158 -1.244 0.973", "Si#3": "0.441 -0.254 -1.708", "Si#4": "0.464 1.536 0.860", "Si#5": "-1.100 -1.169 0.859", "C#6": "2.145 -1.238 2.809", "C#7": "3.634 -0.346 0.305", "C#8": "2.116 -2.973 0.306"}, "largest_force_left_eV/Å": 0.01}, "electrons_in_r²SCAN": {"net_spin_μB": 0, "least_gap_within_one_spin_at_the_k_point_eV": 2.14, "energies_of_other_net_spins_above_it_unrelaxed_eV": {"2 μB": 2.15}}, "top_of_the_host's_phonon_bands_in_r²SCAN": "956 cm⁻¹, from the force constants of a perfect cell of 160 sites. Those lack the long-range field of the longest longitudinal optical waves, which may lie higher, or in a gap. Without that field a gap among the optical bands can also close, and a mode in it then isn't listed.", "local_modes": "In r²SCAN none was found about O#1 and P#2, whose motion is shared among the host's own modes, or only weakly localised.", "light_atoms_in_r²SCAN": [{"atom": "O#1", "neighbours_Å": {"Si#3": 1.783, "Si#4": 1.821, "Si#5": 1.821}, "principal_axes": [{"axis": "-0.30 0.25 0.92", "force_constant_eV/Å²": 17.7, "own_wavenumber_cm⁻¹": 549, "quartiles_cm⁻¹": [490, 580, 610]}, {"axis": "0.52 0.85 -0.07", "force_constant_eV/Å²": 16.7, "own_wavenumber_cm⁻¹": 532, "quartiles_cm⁻¹": [490, 540, 570]}, {"axis": "0.80 -0.46 0.38", "force_constant_eV/Å²": 11.1, "own_wavenumber_cm⁻¹": 434, "quartiles_cm⁻¹": [350, 470, 470]}]}, {"atom": "P#2", "neighbours_Å": {"C#6": 1.836, "C#7": 1.852, "C#8": 1.854}, "principal_axes": [{"axis": "-0.18 0.08 0.98", "force_constant_eV/Å²": 23.8, "own_wavenumber_cm⁻¹": 457, "quartiles_cm⁻¹": [250, 390, 520]}, {"axis": "0.51 0.86 0.02", "force_constant_eV/Å²": 21.5, "own_wavenumber_cm⁻¹": 434, "quartiles_cm⁻¹": [200, 350, 480]}, {"axis": "0.84 -0.50 0.19", "force_constant_eV/Å²": 17.4, "own_wavenumber_cm⁻¹": 391, "quartiles_cm⁻¹": [280, 330, 470]}]}], "own_wavenumber_of_O#1_along_its_stiffest_axis": {"by_method_cm⁻¹": {"r²SCAN": 549, "HSE06": 554, "PBEsol": 541, "RPBE": 539}, "methods'_range_as_%_of_their_mean": 2.7}, "bonds_by_method_Å": {"mean from O#1 to Si#3, Si#4 and Si#5": {"r²SCAN": 1.808, "HSE06": 1.806, "PBEsol": 1.812, "RPBE": 1.816}, "mean from P#2 to C#6, C#7 and C#8": {"r²SCAN": 1.848, "HSE06": 1.846, "PBEsol": 1.843, "RPBE": 1.848}}, "host_crystal": {"primitive_cell_Å": ["3.0779 0.0000 0.0000", "-1.5390 2.6655 0.0000", "0.0000 0.0000 10.0772"], "supercell_matrices": {"96 sites": [[4, 2, 0], [-2, 2, 0], [1, 2, 1]]}}, "run_times": ["r²SCAN relaxation, force constants and local modes, in VASP, in the small cell (96 atoms): 1,379 s on 16 vCPUs (AMD EPYC).", "HSE06 relaxation and displacements, in VASP, in the small cell (96 atoms): 727 s on 32 vCPUs (AMD EPYC).", "PBEsol relaxation and displacements, in VASP, in the small cell (96 atoms): 266 s on 16 vCPUs (AMD EPYC).", "RPBE relaxation and displacements, in VASP, in the small cell (96 atoms): 126 s on 16 vCPUs (AMD EPYC).", "r²SCAN single point at another spin, in VASP, in the small cell (96 atoms): 134 s on 16 vCPUs (AMD EPYC)."]}